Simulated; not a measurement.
{"formula": "Hf2Mn3Ga", "space_group": "P6_3/mmc", "property": "orbital make-up of the electronic states", "method": {"name": "r²SCAN, with Löwdin's projections of the states", "program": "our DFT code", "known_error": "In our tests on 61 crystals, our DFT code and VASP agreed within 0.05 eV on a centre and 1 point on a share nine times in ten, but another choice of orbitals often changes a share by 10 to 60% of itself, and typically moves a centre by 0.1 eV, or by 0.3 for an early metal's d and 0.7 for a metal's p."}, "notes": ["Our DFT code projects the states on free atoms' orbitals, made orthogonal by Löwdin's method, and our own script averages over energy, so counts and shares are approximate.", "A shell's centre is the mean energy of the middle 80% of its filled states, over all its element's atoms, and its marks are the means around their 10% and 90% points. Its count includes its share of the bonds, so a formally empty shell has one too.", "Energies are from the Fermi level, and states are counted down to −12 eV, or −17 for Hf 5d, Ga 4s and Ga 4p. A shell may have gaps between its marks, so its centre is a mean and needn't be a level. Weight in a distant band can pull a mark far out, and the centre too.", "Densities of states are of both spins, and are converged to about 5%, except beside narrow peaks and in dips. Those at the Fermi level are averaged over about 0.1 eV, so beside a steep edge they take in its tail.", "The rest of the states lies in shells that aren't named, such as most elements' outer s, or in no orbital, as between the atoms. Most metals' empty p shells aren't projected on, so their neighbours' counts and shares take in part of that weight.", "These states are calculated without spin–orbit coupling, which would split Hf 5d.", "The remaining notes are on the crystal's structure and ground state.", "r²SCAN can give a metal moments that are too large, or that the real one lacks, and can choose the wrong order.", "r²SCAN's large moments on Mn made several metals' volumes over 5% too large in our tests."], "caution": "The crystal's structure or ground state is in some doubt; see the notes after the results.", "values": {"filled_shells": {"Hf 5d": {"electrons_per_atom": 3.1, "centre_eV": -1.81, "lower_mark_eV": -4.5, "upper_mark_eV": -0.3}, "Mn 3d": {"electrons_per_atom": 5.6, "centre_eV": -2.5, "lower_mark_eV": -3.9, "upper_mark_eV": -0.7}, "Ga 4s": {"electrons_per_atom": 1.2, "centre_eV": -7.18, "lower_mark_eV": -8.6, "upper_mark_eV": -2.6}, "Ga 4p": {"electrons_per_atom": 2.9, "centre_eV": -2.95, "lower_mark_eV": -5.4, "upper_mark_eV": -0.5}}, "states_at_the_fermi_level_per_eV_per_atom": 0.74, "mean_states_per_eV_per_atom_in_ranges_from_the_fermi_level": {"−1.5 to 0 eV": 0.97, "−0.3 to 0 eV": 0.84, "0 to 0.3 eV": 0.73, "0 to 1.5 eV": 0.74}, "shares_at_the_fermi_level_percent": {"Mn 3d": 42, "Hf 5d": 36, "Ga 4p": 9, "the rest": 13}, "states_at_the_fermi_level_per_eV_per_atom_of_its_element": {"Hf 5d": 0.8, "Mn 3d": 0.62, "Ga 4s": 0.019, "Ga 4p": 0.4}}, "structure": {"cell": {"a": 5.24, "c": 8.256}, "sites": [["Hf", "4f", "1/3", "2/3", 0.0551], ["Mn", "6h", 0.8295, 0.659, 0.25], ["Ga", "2a", 0, 0, 0]], "relaxed_in": "r²SCAN", "starting_structure": "a guess, made by putting other elements into a structure that a learned potential had relaxed, and scaling its cell"}, "ground_state": {"method": "r²SCAN", "program": "our DFT code", "energy_above_hull_meV_per_atom": 0, "magnetic_order": "antiferromagnetic"}, "notes_on_the_results": {"notes": ["Within 1.5 eV of the Fermi level the density of states, per eV and atom and averaged over about 0.1 eV, is highest (1.21) at −0.95 eV. Within 1.5 eV of the Fermi level it is lowest (0.40) at +0.40 eV.", "The remaining notes are on the crystal's structure and ground state.", "In its magnetic order, a distortion shifts atoms by up to 0.05 Å, which is averaged out in the structure that is given."]}, "run_times": {"this_property": ["Our DFT code, r²SCAN single point with density of states (24 atoms, 140 k-points, 832-point k-mesh for the density of states, spin-polarised): 4.5 min on 16 vCPUs (AMD EPYC)."]}}